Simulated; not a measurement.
{"formula": "CaMn6P4", "space_group": "P-6m2", "property": "orbital make-up of the electronic states", "method": {"name": "r²SCAN, with Löwdin's projections of the states", "program": "our DFT code", "known_error": "In our tests on 61 crystals, our DFT code and VASP agreed within 0.05 eV on a centre and 1 point on a share nine times in ten, but another choice of orbitals often changes a share by 10 to 60% of itself, and typically moves a centre by 0.1 eV, or by 0.3 for an early metal's d and 0.7 for a metal's p."}, "notes": ["Our DFT code projects the states on free atoms' orbitals, made orthogonal by Löwdin's method, and our own script averages over energy, so counts and shares are approximate.", "A shell's centre is the mean energy of the middle 80% of its filled states, over all its element's atoms, and its marks are the means around their 10% and 90% points. Its count includes its share of the bonds, so a formally empty shell has one too.", "Energies are from the Fermi level, and states are counted down to −12 eV, or −17 for P 3p. A shell may have gaps between its marks, so its centre is a mean and needn't be a level. Weight in a distant band can pull a mark far out, and the centre too.", "Densities of states are of both spins, and are converged to about 5%, except beside narrow peaks and in dips. Those at the Fermi level are averaged over about 0.1 eV, so beside a steep edge they take in its tail.", "The rest of the states lies in shells that aren't named, such as most elements' outer s, or in no orbital, as between the atoms. Most metals' empty p shells aren't projected on, so their neighbours' counts and shares take in part of that weight.", "The empty d shell of Ca is projected on for the shares, and not for the counts.", "The d shell of Ca is wide enough to take in part of the neighbours' states, so its weight at the Fermi level can be too high.", "The remaining notes are on the crystal's structure and ground state.", "r²SCAN can give a metal moments that are too large, or that the real one lacks, and can choose the wrong order.", "r²SCAN's large moments on Mn made several metals' volumes over 5% too large in our tests."], "caution": "The crystal's structure or ground state is in some doubt; see the notes after the results.", "values": {"filled_shells": {"Mn 3d": {"electrons_per_atom": 5.7, "centre_eV": -2.96, "lower_mark_eV": -5.1, "upper_mark_eV": -1.0}, "P 3p": {"electrons_per_atom": 4.2, "centre_eV": -4.25, "lower_mark_eV": -6.5, "upper_mark_eV": -1.4}}, "states_at_the_fermi_level_per_eV_per_atom": 0.52, "mean_states_per_eV_per_atom_in_ranges_from_the_fermi_level": {"−1.5 to 0 eV": 0.53, "−0.3 to 0 eV": 0.44, "0 to 0.3 eV": 0.52, "0 to 1.5 eV": 0.61}, "shares_at_the_fermi_level_percent": {"Mn 3d": 70, "P 3p": 13, "Ca 3d": 4, "the rest": 13}, "states_at_the_fermi_level_per_eV_per_atom_of_its_element": {"Ca 3d": 0.2, "Mn 3d": 0.66, "P 3p": 0.18}}, "structure": {"cell": {"a": 7.164, "c": 3.622}, "sites": [["Ca", "1a", 0, 0, 0], ["Mn", "3j", 0.5377, 0.4623, 0], ["Mn", "3k", 0.2039, 0.7961, 0.5], ["P", "1c", "1/3", "2/3", 0], ["P", "3k", 0.8208, 0.1792, 0.5]], "relaxed_in": "r²SCAN", "starting_structure": "a guess, made by putting other elements into a known structure and scaling its cell"}, "ground_state": {"method": "r²SCAN", "program": "our DFT code", "energy_above_hull_meV_per_atom": 84, "magnetic_order": "ferrimagnetic"}, "notes_on_the_results": {"notes": ["Within 1.5 eV of the Fermi level the density of states, per eV and atom and averaged over about 0.1 eV, is highest (0.88) at the upper end of that range. Within 1.5 eV of the Fermi level it is lowest (0.38) at −0.45 eV.", "The remaining notes are on the crystal's structure and ground state.", "A non-collinear magnetic order, of which none was calculated, is likely to be lower.", "In its magnetic order, a distortion strains the crystal by up to 0.6% and shifts atoms by up to 0.03 Å, which is averaged out in the structure that is given."]}, "run_times": {"this_property": ["Our DFT code, r²SCAN single point with density of states, 2 runs (11 atoms, 360 k-points, 2,178-point k-mesh for the density of states, spin-polarised): 90 s to 2.1 min each on 16 vCPUs (AMD EPYC).", "Of these, the runs added for the analysis of the shells (methods run: r²SCAN) used 24 vCPU-minutes.", "Of these, the runs added for the analysis of the Fermi level (methods run: r²SCAN) used 33 vCPU-minutes.", "A calculation may also rest on runs that weren't added for it."]}}